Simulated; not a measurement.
{"property": "binding of a point defect to a dislocation", "host": "Ir", "host_structure": "fcc", "dislocation": "1/2⟨110⟩ 60° dislocation", "burgers_vector": "1/2⟨110⟩, 2.71 Å long", "line": "⟨110⟩", "glide_plane": "{111}", "defect": "Nb in place of Ir", "series": ["Substitutes for Ir, and its vacancy, at the 1/2⟨110⟩ 60° dislocation in Ir, by defect", "Nb in place of Ir at the dislocations of Ir, by dislocation", "Substitutional Nb at the 1/2⟨110⟩ 60° dislocation in fcc elements, by host"], "definition": "The defect's energy in the perfect crystal less that at its best place found at the core, each over the same cell without it, so that a positive value means attraction. The defect is defined by the atoms added and removed, and may take any shape.", "cell": "A periodic cell of 630 atoms, 8.1 Å long along the line, has two straight dislocations of opposite sign. Each lies 24 Å from the nearest other, and the cell was strained to cancel its mean normal stresses across the line, which leaves shear stresses of up to 2.5 GPa. Like dislocations repeat every 41 Å on a glide plane, which makes a split or spread core narrower than a lone one. One dislocation takes the defect.", "method": "Plane-wave PAW DFT in our DFT code, at 0 K, with no vibrations or spin–orbit coupling. Every run has a cutoff of 330 eV (the middle of its fade, and below the program's default for many elements), with our DFT code's larger frozen core for Ir, and Gaussian smearing of 0.25 eV. PBEsol relaxed the structures, at its own lattice. The values in r²SCAN and RPBE are single points on those, scaled to each one's own volume. Each supercell's energy follows our DFT code's search for lower electronic states, magnetic ones included. The reference is a perfect supercell of 243 atoms with the same length along the line. Forces are under 0.02 eV/Å, with the atoms over 11 Å across the line from the defect held, on a 1×1×2 k-mesh that is shifted by a quarter step. Half-shifted meshes of 2×2×8 and 3×3×8 in the two cells, run from the same moments with no new search, change PBEsol's binding by +0.03 eV, which is added to each method's value. They also decide between places within 0.08 eV.", "search": "At the core the learned potential PET-MAD made 42 relaxations, from unlike sites and from random leaps. DFT relaxed 5 structures: the lowest of those and some sites picked for their strain or bonding. The perfect crystal was searched likewise, with 1 in DFT.", "known_errors": "This kind of calculation narrowly missed its check against measurements. r²SCAN gave 9 of 13 bindings within a factor of 1.5 (median error 18%), while H in Al, N in Fe, O in Ta and Ag in Al were 36 to 70% too weak. Differences between like cases had 13 of 16 signs right, but a median error of 53%, where 50% was allowed. That covers only the hosts Al, Fe, Ni, Cu, Ag, Ta and W. In a test with embedded-atom potentials, this cell bound a vacancy 15% more strongly in Al and 26% more strongly in Cu than a cell over twice as wide. In 5 DFT repeats, a line at least half as long again changed the binding by 0.015 eV (3%) on average. In 11 random cases, a search twice as wide and from another seed changed none by over 0.03 eV (3%). On nine bindings in Al, Cu, Mo and W, eight of them in smaller cells, r²SCAN in VASP differed by 0.012 eV (2%) on average, and by at most 0.035 eV (9%). On 27 in Al, Nb and Ta it differed by 0.029 eV (4%) on average, and most for Fe, whose moments differed too: by 0.12 eV (14%) in Ta, and by 0.23 eV in Nb, where our DFT code found no binding. In 58 tests of r²SCAN, PBEsol and RPBE on small cells, these settings gave forces within 0.5% of those at 600 eV with the default cores.", "binding_energy_eV": {"PBEsol": 0.59, "r²SCAN": 0.66, "RPBE": 0.56}, "agreement": "All find attraction. They span 0.10 eV, or 17% of their mean size.", "by_place": {"about": "PBEsol's binding at each unlike place that it relaxed, on the relaxations' mesh, plus the finer meshes' change of the best place's binding. So the other rows can be 0.1 eV off.", "columns": ["x from the core's middle (Å)", "y", "the clean site's volume (% over the crystal's)", "nearest atoms", "binding (eV)"], "rows": [[1.7, 1.3, 4.3, "12 Ir at 2.62–2.85 Å", 0.59], [-3.3, 1.3, 8.2, "13 Ir at 2.63–3.19 Å", 0.59], [0.2, -12.1, -0.2, "12 Ir at 2.68–2.72 Å", 0.04, "between the dislocations"], [-2.7, -3.2, -3.2, "12 Ir at 2.62–2.75 Å", -0.1], [-3.5, -0.8, -2.1, "12 Ir at 2.60–3.17 Å", -0.29]]}, "structures_in_PBEsol": {"about": "Of the main states. Atoms are given in Å from the guest, with z along the line, and at the core y normal to {111}. The crystal's nearest neighbours are 2.71 Å apart. A Löwdin charge depends on its basis, and suits only a comparison of the two places.", "clean_core": {"atoms_unlike_the_crystal's_by_common_neighbour_analysis_in_2.71_ang_of_line": {"hcp": 7, "other": 3}}, "at_the_core": {"ang_from_the_core's_middle": 2.1, "side": "away from the extra half-plane (stretched)", "clean_site's_Voronoi_volume_percent_over_the_crystal's": 4.3, "nearest_atoms": "12 Ir at 2.62–2.85 Å", "ang_off_its_site": 0.05, "host_atoms_that_moved_over_0.3_bonds": 0, "Lowdin_charge_e": 0.15, "moment_added_to_the_cell_muB": 0.0, "atoms": ["Nb 0.00 0.00 0.00", "Ir -0.70 -2.22 1.20", "Ir -0.93 2.19 -1.22", "Ir 1.51 2.21 0.16", "Ir 0.00 0.04 -2.69", "Ir -0.01 0.02 2.69", "Ir 1.60 -2.20 -0.29", "Ir 2.44 0.09 -1.32", "Ir -0.69 -2.21 -1.55", "Ir -0.93 2.18 1.47", "Ir -2.48 0.00 1.33", "Ir 2.45 0.08 1.44", "Ir -2.49 0.00 -1.38", "Ir 1.57 -2.22 2.41", "Ir -2.91 -2.28 -0.14", "Ir 1.52 2.23 -2.54", "Ir 1.50 2.22 2.86", "Ir -3.39 2.16 0.09", "Ir 1.57 -2.20 -2.99"]}, "in_the_perfect_crystal": {"nearest_atoms": "12 Ir at 2.68–2.71 Å", "ang_off_its_site": 0.0, "host_atoms_that_moved_over_0.3_bonds": 0, "Lowdin_charge_e": 0.11, "moment_added_to_the_cell_muB": 0.0, "atoms": ["Nb 0.00 0.00 0.00", "Ir 0.00 0.00 -2.68", "Ir 0.00 0.00 2.68", "Ir -1.56 -2.21 0.00", "Ir 1.57 2.21 0.00", "Ir -2.35 0.00 -1.35", "Ir 0.79 -2.22 -1.35", "Ir 2.35 0.00 1.35", "Ir -0.79 2.22 1.35", "Ir 0.78 -2.22 1.35", "Ir -2.35 0.00 1.35", "Ir -0.78 2.22 -1.35", "Ir 2.35 0.00 -1.35", "Ir -1.56 -2.21 -2.71", "Ir 1.56 2.21 2.71", "Ir -1.56 -2.21 2.71", "Ir 1.56 2.21 -2.71", "Ir -3.13 2.21 0.00", "Ir 3.13 -2.21 0.00"]}}, "run_times": ["PBEsol relaxation of the host alone in the dipole's cell, with a search for lower electronic states, in our DFT code (630 atoms): 256 s on one H200.", "a search of a defect's sites and shapes, with the learned potential PET-MAD, 2 runs (243 to 630 atoms): 113 to 211 s each on 16 vCPUs (AMD EPYC).", "PBEsol relaxation of the defect in the dipole's cell, with a search for lower electronic states, in our DFT code, 5 runs (630 atoms): 200 to 224 s each on one H100.", "PBEsol single point of the host alone in the dipole's cell, on a finer mesh, in our DFT code, 2 runs (630 atoms): 245 to 369 s each on one H200.", "PBEsol single point of the defect in the dipole's cell, on a finer mesh, in our DFT code, which lacked memory, which ended unfinished, 2 runs: 617 to 1,534 s each on 32 vCPUs (AMD EPYC, Intel Xeon).", "PBEsol single point of the defect in the dipole's cell, on a finer mesh, in our DFT code, 2 runs (630 atoms): 363 to 390 s each on one H100.", "r²SCAN single point of the defect in the dipole's cell, with a search for lower electronic states, in our DFT code (630 atoms): 288 s on one H100.", "r²SCAN single point of the host alone in the dipole's cell, with a search for lower electronic states, in our DFT code (630 atoms): 294 s on one H200.", "RPBE single point of the defect in the dipole's cell, with a search for lower electronic states, in our DFT code (630 atoms): 198 s on one H100.", "RPBE single point of the host alone in the dipole's cell, with a search for lower electronic states, in our DFT code (630 atoms): 198 s on one H200.", "PBEsol relaxation of the host alone in the perfect supercell, with a search for lower electronic states, in our DFT code (243 atoms): 751 s on 16 vCPUs (AMD EPYC).", "PBEsol relaxation of the defect in the perfect supercell, with a search for lower electronic states, in our DFT code (243 atoms): 1,066 s on 16 vCPUs (AMD EPYC).", "PBEsol single point of the host alone in the perfect supercell, on a finer mesh, in our DFT code (243 atoms): 41 s on one H200.", "PBEsol single point of the defect in the perfect supercell, on a finer mesh, in our DFT code (243 atoms): 41 s on one H100.", "r²SCAN single point of the defect in the perfect supercell, with a search for lower electronic states, in our DFT code (243 atoms): 1,757 s on 16 vCPUs (AMD EPYC).", "r²SCAN single point of the host alone in the perfect supercell, with a search for lower electronic states, in our DFT code (243 atoms): 1,219 s on 16 vCPUs (AMD EPYC).", "RPBE single point of the defect in the perfect supercell, with a search for lower electronic states, in our DFT code (243 atoms): 882 s on 16 vCPUs (AMD EPYC).", "RPBE single point of the host alone in the perfect supercell, with a search for lower electronic states, in our DFT code (243 atoms): 890 s on 16 vCPUs (AMD EPYC)."]}